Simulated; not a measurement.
{"property": "ideal tensile strength", "host": "TiAl", "host_structure": "L1₀", "load": "tension along [1 0 1]", "series": ["Ideal strengths of L1₀ TiAl", "The ideal strength of L1₀ crystals in tension along [1 0 1]"], "definition": "The crystal is stretched along [1 0 1], which is z, with its atoms and the other five stresses relaxed. The x axis is along [0 1 0]. The ideal strength is the first peak of the true stress against the engineering strain, along a path that keeps the cell's periodicity and the symmetry that the load leaves. It is an upper bound for a crystal with no defects, and real ones usually fail far below it.", "method": "r²SCAN, PBEsol and RPBE each relaxed the crystal and followed its own path, in VASP 6.6.1 (a patched build), in a cell of 2 atoms with 4,500 k-points and Methfessel–Paxton smearing of 0.2 eV. All values are from plane waves to 600 eV and the PAW datasets Ti_sv_GW and Al. Stresses were corrected for the basis's Pulay stress. An optimiser of ours relaxed whatever the load's symmetry leaves free, until what was left should change the stress by about 1% or 0.02 GPa, though a point, even the peak, can be some 6% high where the crystal is about to give way. The highest point was then nudged, within that symmetry, and relaxed again more tightly. A fall of under 2% or 0.12 GPa isn't counted as a peak. The peak is the highest calculated point, so its strain can be off by half a step, and its stress can be about 2% low. The runs had no spin. r²SCAN's path was tested near its highest stress, and further back if it was unstable there. The test took the phonons by finite displacements (Phonopy), at the 16 wavevectors of a supercell of 32 atoms with 128 k-points, and long waves in every direction from the elastic constants under that stress. It misses instabilities at other wavevectors, and any that has healed by that strain. Wavevectors are in the conventional cell's reciprocal vectors. There is no spin–orbit coupling, zero-point motion or temperature.", "known_errors": "On the cases calculated so far, the main method missed its check against published measurements, most of them taken from abstracts or at second hand: the limit in tension should be at least the strength of the best whiskers, nanowires and sheets, and was 2.4 times that at the median of 31 axes. But it was over 10% below in 5, mostly fcc metals along [1 1 0], whose measurements are themselves doubtful. Over all, the order was right in 84% of the pairs whose measurements differ by over 30%. In a sample of cases, a finer k-mesh with less smearing moved most peaks by under 1%, but several metals' by up to 7%. Where a curve pauses, the mesh can also decide whether that pause counts as the first peak, and so change the value severalfold. Single points in a second code, our DFT code, on the same structures gave most peak stresses within 2%, and all over 1 GPa within 6%. A metal's first slope is less certain than its peak. ", "doubts": ["Some of these results are doubtful; see the notes after them."], "peak_stress_GPa": {"r2SCAN": 14.3, "PBEsol": 13.0, "RPBE": 12.0}, "agreement": "The methods span 2.3 GPa, or 18% of their mean size.", "strain_at_the_peak_percent": {"r2SCAN": 13.8, "PBEsol": 13.6, "RPBE": 13.6}, "how_the_path_ends": {"r2SCAN, PBEsol and RPBE": "The stress passes through a smooth peak."}, "earlier_instability": "In r²SCAN no tested phonon or long wave is clearly unstable at a strain of 12.5%, where the stress is 99% of its highest.", "peak_stress_over_modulus_under_this_load_r2SCAN": 0.066, "unstrained_crystal": {"space_group": "P4/mmm (123)", "conventional_cell_to_which_the_indices_refer": {"r2SCAN": {"a_ang": 3.975, "c_ang": 4.062}, "PBEsol": {"a_ang": 3.955, "c_ang": 4.04}, "RPBE": {"a_ang": 4.024, "c_ang": 4.104}}, "modulus_under_this_load_from_the_elastic_constants_r2SCAN_GPa": 217, "the_same_from_a_parabola_through_the_path's_first_three_points_r2SCAN_GPa": 218, "structure_r2SCAN": {"cell_ang": [[-1.988, -1.421, 1.39], [1.988, -1.421, 1.39], [0.0, 2.841, 2.903]], "atoms_ang": ["Ti 0.000 0.000 0.000", "Al 0.000 0.000 2.842"]}}, "path_r2SCAN": {"columns": ["strain_percent", "stress_GPa", "energy_meV_per_atom", "volume_change_percent", "strain_along_x_percent", "strain_along_y_percent", "the_Ti–Al_bond_that_stretches_most_ang"], "rows": ["0.0 | 0.0 | 0.0 | 0.0 | 0.0 | 0.0 | 2.842", "1.0 | 2.06 | 1.1 | 0.6 | -0.5 | 0.1 | 2.87", "2.5 | 4.71 | 6.2 | 1.4 | -1.4 | 0.4 | 2.913", "5.0 | 8.1 | 22.1 | 2.5 | -3.2 | 0.9 | 2.984", "7.5 | 10.9 | 45.3 | 3.6 | -4.8 | 1.2 | 3.055", "10.0 | 12.9 | 74.0 | 4.6 | -6.3 | 1.5 | 3.126", "12.5 | 14.2 | 106.0 | 5.3 | -8.0 | 1.8 | 3.197", "13.8 | 14.3 | 122.6 | 5.5 | -9.1 | 2.0 | 3.233", "15.0 | 14.3 | 139.2 | 5.7 | -10.1 | 2.2 | 3.268", "17.5 | 12.5 | 170.1 | 5.3 | -13.0 | 3.0 | 3.339"]}, "tests_of_stability_r2SCAN": {"columns": ["strain_percent", "lowest_phonon", "stiffness_of_the_softest_long_wave_GPa"], "rows": ["12.5 | 1.72 THz at q = (0, 0.5, 0.5) | 11.7"]}, "path_PBEsol_strain_percent_and_stress_GPa": "0.0 0.0; 1.0 1.85; 2.5 4.16; 5.0 7.44; 7.5 10.0; 10.0 11.9; 12.5 13.0; 13.6 13.0; 15.0 12.9; 17.5 10.9", "path_RPBE_strain_percent_and_stress_GPa": "0.0 0.01; 1.0 1.77; 2.5 4.02; 5.0 6.94; 7.5 9.27; 10.0 10.9; 12.5 12.0; 13.6 12.0; 15.0 11.9; 17.5 10.1", "at_the_highest_stress_r2SCAN": {"space_group": "C2/m (12)", "stresses_xx_yy_zz_yz_xz_xy_GPa_tension_positive": [0.0, 0.01, 14.3, 0.01, 0.0, 0.0], "bonds_in_the_cell_with_their_lengths_unstrained_and_here_ang": ["2 Ti–Al: 2.84 to 3.23", "2 Ti–Al: 2.84 to 2.90", "4 Ti–Al: 2.84 to 2.85", "2 Ti–Ti: 2.81 to 2.80", "2 Al–Al: 2.81 to 2.80"], "structure": {"cell_ang": [[-1.807, -1.449, 1.58], [1.807, -1.449, 1.58], [0.0, 2.899, 3.304]], "atoms_ang": ["Ti 0.000 0.000 0.000", "Al 0.000 0.000 3.233"]}}, "notes_on_the_results": {"doubts": ["At the highest stress, r²SCAN has a state with moments of up to 0.72 μB that is 16.3 meV an atom lower. On the same structure its stress is about 11.4 GPa, against 14.3 without spin."]}, "run_times": ["r²SCAN relaxation of the crystal, in VASP (2 atoms): 382 s on 16 vCPUs (AMD EPYC).", "r²SCAN relaxations along the path, in VASP (2 atoms): 1,139 s on 16 vCPUs (AMD EPYC).", "r²SCAN single point at the peak, and a trial of moments, in VASP (2 atoms): 415 s on 16 vCPUs (AMD EPYC).", "r²SCAN phonons and stiffness of the unstrained crystal, in VASP (32 atoms): 2,165 s on 32 vCPUs (AMD EPYC).", "r²SCAN phonons and stiffness of the strained crystal, in VASP (32 atoms): 6,052 s on 32 vCPUs (AMD EPYC).", "PBEsol relaxation of the crystal, in VASP (2 atoms): 45 s on 16 vCPUs (AMD EPYC).", "PBEsol relaxations along the path, in VASP (2 atoms): 528 s on 16 vCPUs (Intel Xeon).", "RPBE relaxation of the crystal, in VASP (2 atoms): 51 s on 16 vCPUs (AMD EPYC).", "RPBE relaxations along the path, in VASP (2 atoms): 551 s on 16 vCPUs (AMD EPYC)."]}